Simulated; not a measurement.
{"property": "energy of slip along a plane", "host": "ZnSe", "host_structure": "zinc-blende", "slip": "slip by 1/6[1 1 -2] on (1 1 1), in the glide set", "condition": "+2% of biaxial strain", "series": ["The slip by 1/6[1 1 -2] on (1 1 1), in the glide set in zinc-blende ZnSe, by biaxial strain"], "definition": "It's the generalised stacking-fault energy: the excess over the perfect crystal, for each unit of area, as the crystal above a plane slips on that below. Its highest value is the unstable fault energy, and isn't a dislocation's Peierls barrier. On the straight path the atoms and the cell relax only along the normal. No atom relaxes along the vector, and the plane keeps its smallest cell, so a lower route may exist. The strain lies in the fault's plane, and the crystal is free along the normal.", "method": "r²SCAN, with plane waves and PAW, in a leaning periodic cell of 14 atoms with no vacuum, and one slip plane in its 23 Å. The learned potential PET-MAD mapped 99 shifts, up to 0.8 Å to either side of the straight path, in the unstrained neutral crystal. It found no route over 4% lower, and r²SCAN's top fell by under 2% when it was shaken and freed sideways. The plane waves faded out smoothly about a cutoff of 450 eV, with Gaussian smearing of 0.05 eV, and energies are taken to zero width. It was relaxed on 7×7×1 (generalised) k-points, and its energy is on 11×11×1 (generalised). The DFT code's search for lower electronic states ran on each final structure, and included magnetic ones. HSE06, PBEsol and LDA repeated the highest points and the end as single points on r²SCAN's structures, at 300, 300 and 300 eV. The structures were scaled by 0.994 for PBEsol and 0.983 for LDA, which brings the pure host to that functional's own volume. HSE06 took the coarser mesh, and its energies add r²SCAN's change from that to the finer one. There is no spin–orbit coupling, and no vibration or temperature. Neighbours are listed out to 2.99 Å, or to 1.22 times the nearest one's distance if that is more.", "known_errors": "The energy of slip hasn't been checked against measurements. Cells half as long again moved six curves' tops by 0.3% on average. A search on a wider grid, with about four times the points, found no lower unbroken path for any of 20 curves drawn at random. The effect of strain or of carriers hasn't been checked against measurements.", "geometry_r2SCAN": {"vector_in_the_printed_cells_ang": [2.043, 1.18, 0.0], "its_length_ang": 2.36, "gap_between_the_atomic_planes_ang": 0.774}, "straight_path": {"highest_energy_mJ_per_m2": {"r2SCAN": 641, "HSE06": 636, "PBEsol": 679, "LDA": 747}, "agreement": "The methods agree on the sign. They span 111, or 16% of their mean size.", "its_share_of_the_vector": 0.5, "steepest_slope_r2SCAN_GPa": 9.01, "curve_r2SCAN": {"share_of_the_vector": [0.1, 0.2, 0.3, 0.4, 0.5, 0.6, 0.7, 0.8, 0.9, 1.0], "energy_mJ_per_m2": [111, 318, 495, 604, 641, 608, 504, 332, 132, 23.5], "restoring_stress_GPa": [8.02, 8.65, 6.14, 3.05, 0.08, -2.88, -5.92, -8.38, -7.77, 0.0], "expansion_along_the_normal_ang": [0.05, 0.13, 0.21, 0.26, 0.28, 0.26, 0.22, 0.14, 0.07, 0.03], "gap_on_the_mesh_eV": [2.13, 1.88, 1.67, 1.54, 1.5, 1.55, 1.68, 1.89, 2.12, 2.19], "shortest_distance_across_the_plane_ang": ["Se–Zn 2.40", "Se–Zn 2.35", "Se–Zn 2.33", "Se–Zn 2.33", "Se–Zn 2.32", "Se–Zn 2.33", "Se–Zn 2.34", "Se–Zn 2.36", "Se–Zn 2.40", "Se–Zn 2.49"]}, "at_the_highest_point_r2SCAN": {"on_the_coarser_mesh_mJ_per_m2": 646, "nearest_inequivalent_atoms": [{"element": "Se", "height_ang": -3.77, "neighbours_ang": "1 Zn at 2.446, 3 Zn at 2.485", "bader_charge_e": -0.83}, {"element": "Zn", "height_ang": -2.99, "neighbours_ang": "1 Se at 2.436, 3 Se at 2.485", "bader_charge_e": 0.86}, {"element": "Se", "height_ang": -0.55, "neighbours_ang": "2 Zn at 2.324, 1 Zn at 2.436", "bader_charge_e": -0.86}, {"element": "Zn", "height_ang": 0.55, "neighbours_ang": "2 Se at 2.324, 1 Se at 2.419", "bader_charge_e": 0.83}, {"element": "Se", "height_ang": 2.97, "neighbours_ang": "1 Zn at 2.419, 3 Zn at 2.486", "bader_charge_e": -0.84}, {"element": "Zn", "height_ang": 3.75, "neighbours_ang": "1 Se at 2.447, 3 Se at 2.486", "bader_charge_e": 0.84}], "cell_ang": [[4.087, 0.0, 0.0], [2.044, 3.539, 0.0], [-1.022, 1.77, 22.901]], "atoms_ang": ["Zn 2.044 1.180 0.296", "Se 2.044 1.180 2.743", "Zn 4.087 2.360 3.529", "Se 4.087 2.360 5.976", "Zn 2.044 3.539 6.754", "Se 2.044 3.539 9.190", "Zn 3.065 1.770 10.298", "Se 3.065 1.770 12.717", "Zn 1.022 2.950 13.498", "Se 1.022 2.950 15.945", "Zn 3.065 4.129 16.732", "Se 3.065 4.129 19.178", "Zn 3.065 1.770 19.964", "Se 3.065 1.770 22.411"]}}, "energy_at_the_straight_path's_end_mJ_per_m2": {"r2SCAN": 23.5, "HSE06": 15.2, "PBEsol": 24.2, "LDA": 29.1}, "perfect_crystal_r2SCAN": {"space_group": "F-43m (216)", "unstrained_cell_to_which_the_indices_refer": {"a_ang": 5.667, "b_ang": 5.667, "c_ang": 5.667, "alpha": 90.0, "beta": 90.0, "gamma": 90.0}, "bulk_modulus_at_fixed_shape_and_sites_GPa": 65, "unstrained_gap_eV": 1.88, "stress_xx_yy_zz_GPa_tension_positive": [2.5, 2.5, 0.0], "atoms": [{"element": "Zn", "neighbours_ang": "1 Se at 2.457, 3 Se at 2.483", "bader_charge_e": 0.84}, {"element": "Se", "neighbours_ang": "1 Zn at 2.457, 3 Zn at 2.483", "bader_charge_e": -0.84}]}, "run_times": ["r²SCAN relaxation of the perfect crystal, in the DFT code (2 atoms): 9 s on 8 vCPUs (AMD EPYC).", "a search of paths of slip on the learned potential PET-MAD (8 atoms): 20 s on 16 vCPUs (AMD EPYC).", "r²SCAN single points of the perfect crystal, in the DFT code (14 atoms): 66 s on 8 vCPUs (Intel Xeon).", "r²SCAN relaxations and single points along a slip, in the DFT code, 2 runs (14 atoms): 60 to 539 s each on 16 vCPUs (AMD EPYC, Intel Xeon).", "HSE06 single points on r²SCAN's structures, in the DFT code (14 atoms): 222 s on 16 vCPUs (Intel Xeon 6975P-C).", "PBEsol search for the perfect crystal's volume, in the DFT code (2 atoms): 4 s on 8 vCPUs (AMD EPYC).", "PBEsol single points on r²SCAN's structures, in the DFT code (14 atoms): 65 s on 16 vCPUs (Intel Xeon).", "LDA search for the perfect crystal's volume, in the DFT code (2 atoms): 4 s on 8 vCPUs (AMD EPYC).", "LDA single points on r²SCAN's structures, in the DFT code (14 atoms): 59 s on 16 vCPUs (Intel Xeon)."]}